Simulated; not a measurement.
{"title": "Electromigration barriers: the Si interstitial in Ni2Si", "crystal": {"formula": "Ni2Si", "structure": "δ phase", "space group": "Pnma (62)", "r²SCAN conventional cell's edges in Å, and its angles": [4.932, 3.698, 7.009, 90.0, 90.0, 90.0]}, "method": "Plane-wave PAW DFT in our DFT code, in a periodic cell of 144 sites, at the perfect crystal's lattice at 0 K, with no spin–orbit coupling or zero-point energy. The learned potential PET-MAD proposed the starting structures, and gives none of the values. Structures and vibrations are r²SCAN's, without spin, with 0.25 eV of Gaussian smearing and k-points about 0.26 Å⁻¹ apart. Energies are single points on an interpolated mesh that is three times as fine, extrapolated from 0.15 eV of smearing to none, each with a search for lower electronic and magnetic states at 0.32 Å⁻¹. PBEsol and RPBE take those structures, scaled to their own volumes of the crystal. The smooth cutoff's middle is 480 eV in r²SCAN and 360 eV in the others. Each energy is corrected to zero pressure, by r²SCAN's stress and bulk modulus. The vibrations of the saddle of hop 1 and the saddle of hop 4 were run separately, in 45 minutes on an H100, and aren't among its listed runs.", "lab_check": "This method missed its lab check. The main method differed from the measured values of 12 energies of vacancies' formation and migration by 12% on average; 5 elements' activation energies of self-diffusion by 3% on average; 5 elements' diffusion coefficients at high temperatures by a factor of 6.9 on average (all too low); 7 tracers' activation energies in compounds by 27% on average (5 too high); and 4 tracers' diffusion coefficients in compounds by a factor of 110 on average (all too low). Those are in Al, Co, Cu, Mo, MoSi2, Ni2Si, Ni3Al, NiAl, TiAl and W, and we found no firm value for Ru, Rh or Ir. Only the compounds' tracers were outside our limits. Compounds were taken as exactly stoichiometric, though a slight excess of one element can move their energies by more than these misses.", "our_tests": "In r²SCAN, in five or six crystals of high symmetry, cells of over twice the size moved 24 single defects' formation energies by 2% on average (0.13 eV at most), and 10 vacancies' barriers by 2% (0.08 eV). One of those cells' 9 searches for an interstitial missed its lowest form, by 0.2 eV. Denser k-points moved such energies by under 1% on average, and prefactors by up to threefold. A second search, on another potential, repeated 20 of 20 defects' barriers, and VASP's single points differed on 13 by under 1% on average (0.04 eV at most). A search can still miss a lower form or route. ", "about": "As this defect travels it carries 1 Si atom with it. A migration barrier is the highest saddle of the lowest route found on which the defect advances without end, over the lowest form that has the same atoms, which needn't lie on that route. How much it carries depends on its number too, so the activation energy adds its formation energy, with atoms taken from or given to the bulk. That is an effective energy at 300 °C, with the chemical potentials that the bulk's single defects set at the exact composition. Rates are from classical harmonic transition-state theory, with the forms in equilibrium with each other, and are poor for barriers under about 0.15 eV. All methods use r²SCAN's vibrations of all the free atoms, in which any mode under 1.0 THz counts as that, but for a saddle's unstable one. Diffusion is that of a walk on the listed hops. A hop with no prefactor of its own takes that of r²SCAN's limiting one, and a form with no vibrations of its own takes the entropy of r²SCAN's lowest. The walk's count of parallel paths can be threefold off. The temperatures stand for a working chip, an accelerated test and the hottest step in making its wiring, at zero pressure. The current's force isn't calculated here. Lengths are in Å, volumes in Å³, charges in e and moments in μB. Bader charges are rough, and are left out where the program found their basins unstable. In r²SCAN the Si interstitial rests at 0 K as Si on Ni's site and Ni interstitial, which is 0.55 eV lower, and its barrier counts from there.", "search": {"about": "The potential tried the extra atom's hops, alone and in exchange with a neighbour. The defect could have at most two further misplaced atoms or empty sites, within about 5 Å. It sought no saddle over 7 eV. r²SCAN screened the likely hops by single points, and refined the lowest routes by climbing-image elastic bands.", "on the potential": {"forms": 9, "elastic bands": 284}, "in r²SCAN": {"single points": 31, "relaxations": 7, "elastic bands": 11}}, "effective formation energy of its lowest form, eV": {"r²SCAN": 4.27, "PBEsol": 4.2, "RPBE": 3.83, "spread": "0.44 eV, or 11% of their mean size"}, "binding energy of form 1 against its parts far apart (Si on Ni's site and Ni interstitial), in eV, positive if bound": {"r²SCAN": 1.53, "PBEsol": 1.45, "RPBE": 1.41}, "supercell": [[9.8632, 0.0, 7.0088], [9.8632, 0.0, -7.0088], [0.0, 11.0927, -7.0088]], "perfect crystal, in r²SCAN": {"Si": {"mean Bader charge": 0.57, "mean Bader volume": 10.3}, "Ni": {"mean Bader charge": -0.28, "mean Bader volume": 10.85}}, "forms, with energies over each method's lowest": [{"form": 1, "energy, eV": {"r²SCAN": 0.0, "PBEsol": 0.0, "RPBE": 0.0}, "in r²SCAN": {"parts": [{"part": "Si on Ni's site", "site's multiplicity and symmetry": "4, .m.", "neighbours": {"Ni": "1 at 2.04, 1 at 2.14, 2 at 2.34, 1 at 2.36, 1 at 2.42", "Si": "2 at 2.46, 1 at 2.69, 2 at 2.70"}, "Bader charge": 0.93, "Bader volume": 8.7}, {"part": "Ni interstitial", "neighbours": {"Si": "1 at 2.04, 1 at 2.08, 2 at 2.21", "Ni": "1 at 2.22, 2 at 2.44, 2 at 2.53"}, "Bader charge": -1.43, "Bader volume": 12.5}], "the parts' distances from each other, from an antisite's lattice site": [1.36], "other atoms far off any site, with that distance": [["Si", 0.71], ["Ni", 0.65]], "structure": {"elements, in order": "Si49Ni96", "positions": [[4.0068, 0.8244, 0.6963], [10.8666, 2.7732, -0.7349], [11.1946, 0.8884, -4.244], [13.8083, 2.7732, -2.3611], [8.7985, 0.9258, 0.8035], [15.9082, 2.7731, -0.7782], [6.3679, 0.9076, 2.6798], [18.2967, 2.7732, -2.7191], [8.7984, 4.6206, 0.8036], [6.0364, 6.4809, -7.8074], [16.2314, 4.6387, -4.3291], [8.4564, 6.4713, -9.7032], [8.838, 8.3226, -6.1956], [15.8996, 10.1582, -7.8074], [6.3482, 8.3337, -4.3025], [8.4564, 10.1678, -2.6944], [13.7479, 0.904, 0.8097], [10.9305, 2.7732, -7.8255], [11.2924, 0.9129, 2.714], [3.4006, 2.7731, -2.8339], [13.8699, 4.7218, -6.3123], [10.9195, 6.4726, -0.7944], [11.1944, 4.6582, -4.2441], [13.3509, 6.4161, -2.7163], [13.748, 4.6423, 0.8097], [10.8842, 6.4963, -7.8276], [11.2924, 4.6334, 2.7141], [3.4844, 6.4937, -2.7215], [13.7489, 8.3319, -6.2021], [10.8841, 10.1425, -0.819], [11.3099, 8.3035, -4.3118], [13.3476, 10.1453, -2.7215], [3.8858, 8.3072, -6.2021], [10.9194, 10.1665, -7.8032], [1.4466, 8.3355, -4.3118], [13.3508, 10.2231, -9.7251], [8.8854, 0.9336, -6.2002], [5.9776, 2.7731, -0.8331], [6.3575, 0.9133, -4.3027], [7.995, 2.7731, -2.8009], [8.8856, 4.6127, -6.2001], [5.9387, 6.5079, -0.8053], [6.3575, 4.633, -4.3027], [8.4242, 6.5066, -2.6854], [8.838, 8.3164, 0.8132], [5.9388, 10.1312, -7.814], [16.2115, 8.3054, -4.3026], [8.4243, 10.1325, -9.6941], [2.6552, 2.7726, 1.3516], [14.6268, 0.8806, -1.3765], [10.1713, 2.7731, -5.4422], [12.1174, 0.9642, -2.0026], [12.1725, 2.7736, -3.6423], [13.9494, 1.0016, -3.9301], [10.1175, 2.7731, -2.7985], [1.6267, 0.896, 0.4151], [13.1409, 2.7732, -0.3097], [9.6895, 0.9245, 5.5535], [5.0786, 2.773, 1.4244], [17.0894, 0.9001, -2.039], [7.6144, 2.7731, 1.9898], [9.0191, 0.9248, 3.083], [15.852, 2.7732, -3.1257], [6.5178, 0.9208, 0.3985], [8.328, 2.7732, -7.432], [9.6896, 4.6219, -8.4639], [15.008, 6.5114, -5.5384], [17.0895, 4.6462, -2.039], [17.4714, 6.4724, -4.9311], [9.0192, 4.6215, 3.083], [15.6251, 6.4571, -3.0763], [6.5177, 4.6255, 0.3984], [8.2943, 6.4654, -7.413], [9.6471, 8.3038, -1.4413], [5.1448, 10.1276, -5.5383], [7.1843, 8.3433, -2.065], [7.6081, 10.1667, -4.9311], [9.0312, 8.3288, -3.9201], [5.7618, 10.182, -3.0762], [6.5715, 8.3139, -6.5828], [18.1576, 10.1736, -7.413], [4.7416, 0.8573, -1.5247], [10.0563, 2.7732, 1.4558], [2.2693, 0.9057, -2.0604], [12.501, 2.7732, 2.0369], [13.9389, 0.9026, 3.0622], [10.7151, 2.7731, 3.9138], [11.4754, 0.9109, 0.4447], [3.516, 2.7732, -0.6057], [14.627, 4.6657, -1.3764], [10.0726, 6.4864, -5.55], [12.1176, 4.5825, -2.0022], [12.5342, 6.4293, -4.9532], [13.9499, 4.5451, -3.9299], [10.689, 6.4886, -3.0688], [11.4903, 4.6499, -6.5933], [13.1635, 6.4733, -0.429], [4.7416, 4.689, -1.5246], [10.0615, 6.4647, 1.4456], [2.2694, 4.6405, -2.0605], [2.6724, 6.4872, -4.9643], [4.0757, 4.6437, -3.9465], [10.7206, 6.4885, -10.1066], [11.4754, 4.6354, 0.4448], [13.1588, 6.5226, -7.4492], [4.7267, 8.2822, -8.4581], [10.0615, 10.1744, -5.5631], [12.1213, 8.297, -2.0597], [12.5356, 10.1519, -4.9643], [13.9306, 8.2915, -3.9196], [10.7206, 10.1505, -3.0979], [11.4777, 8.3239, -6.5898], [3.2954, 10.1164, -7.4493], [14.5899, 8.3569, -8.458], [10.0726, 10.1527, -12.5587], [12.1213, 8.342, -9.0684], [2.671, 10.2099, -4.9534], [4.0672, 8.3477, -3.9196], [10.6892, 10.1506, -10.0776], [11.4778, 8.3151, 0.419], [13.1634, 10.1657, -7.4378], [9.6151, 0.8177, -1.3968], [14.9997, 2.7732, 1.4371], [7.1512, 0.8389, -2.0419], [7.5964, 2.7732, -5.0512], [8.9165, 0.8974, -3.9059], [5.7022, 2.7732, -3.1086], [16.4671, 0.9185, 0.4332], [8.279, 2.7732, -0.491], [9.6152, 4.7287, -1.3968], [5.1427, 6.4753, -5.5879], [7.1512, 4.7073, -2.0419], [7.5952, 6.4988, -4.9527], [8.9164, 4.6489, -3.9059], [5.751, 6.5044, -3.1041], [6.604, 4.6278, -6.5756], [8.1939, 6.4968, -0.3955], [9.6472, 8.3351, -8.4501], [15.0058, 10.1637, -5.588], [7.1843, 8.2958, -9.0737], [17.4584, 10.1402, -4.9527], [9.0312, 8.3103, -10.9288], [5.7509, 10.1345, -10.1129], [16.4347, 8.3252, -6.5828], [8.194, 10.1422, -7.4042]]}}}, {"form": 2, "energy, eV": {"r²SCAN": 0.55, "PBEsol": 0.59, "RPBE": 0.43}, "in r²SCAN": {"parts": [{"part": "Si interstitial", "neighbours": {"Ni": "1 at 2.05, 1 at 2.14, 2 at 2.27, 2 at 2.37", "Si": "1 at 2.17, 2 at 2.39"}}], "dumbbell": "Si and Si share Si's site, 2.17 Å apart along about ⟨201⟩.", "other atoms far off any site, with that distance": [["Si", 0.89]]}}, {"form": 3, "energy, eV": {"r²SCAN": 0.61, "PBEsol": 0.56, "RPBE": 0.55}, "in r²SCAN": {"parts": [{"part": "Si on Ni's site", "site's multiplicity and symmetry": "4, .m."}, {"part": "Ni interstitial", "neighbours": {"Si": "2 at 2.10, 2 at 2.19", "Ni": "1 at 2.17, 2 at 2.49, 2 at 2.50, 1 at 2.62"}}], "dumbbell": "Ni and Ni share Ni's site, 2.17 Å apart.", "the parts' distances from each other, from an antisite's lattice site": [1.61], "other atoms far off any site, with that distance": [["Ni", 0.96], ["Ni", 0.63]]}}, {"form": 4, "energy, eV": {"r²SCAN": 0.67, "PBEsol": 0.75, "RPBE": 0.59}, "in r²SCAN": {"parts": [{"part": "Si interstitial", "neighbours": {"Ni": "1 at 2.04, 1 at 2.17, 1 at 2.25, 2 at 2.55, 1 at 2.60", "Si": "1 at 2.24, 1 at 2.31, 1 at 2.60"}}], "dumbbell": "Si and Ni share Ni's site, 2.04 Å apart.", "other atoms far off any site, with that distance": [["Ni", 1.06], ["Si", 0.62]]}}], "hops, with energies likewise": [{"hop": 1, "from form": 4, "to form": 1, "moves": ["Ni goes 1.5 Å", "Si goes 1.26 Å, from off the sites to Ni's site"], "saddle, eV": {"r²SCAN": 0.72, "PBEsol": 0.73, "RPBE": 0.61}, "r²SCAN Vineyard prefactor from form 1, THz": 6.0}, {"hop": 2, "from form": 4, "to form": 2, "moves": ["Si goes 1.23 Å along about ⟨1-21⟩", "Si goes 0.96 Å, from Si's site to off the sites", "Ni goes 0.92 Å, from off the sites to Ni's site"], "saddle, eV": {"r²SCAN": 0.85, "PBEsol": 0.87, "RPBE": 0.69}, "r²SCAN Vineyard prefactor from form 1, THz": 3.3}, {"hop": 3, "from form": 1, "to form": 2, "moves": ["Si goes 1.93 Å, from Ni's site to off the sites", "Ni goes 1.18 Å along about ⟨10-2⟩, from off the sites to Ni's site", "Si goes 1.13 Å along about ⟨20-1⟩, from Si's site to off the sites"], "saddle, eV": {"r²SCAN": 0.87, "PBEsol": 0.88, "RPBE": 0.74}, "r²SCAN Vineyard prefactor from form 1, THz": 16.0}, {"hop": 4, "from form": 2, "to form": 3, "moves": ["Si goes 1.34 Å along about ⟨20-1⟩, from off the sites to Ni's site", "Ni goes 1.29 Å along about ⟨20-1⟩, from Ni's site to off the sites"], "saddle, eV": {"r²SCAN": 0.92, "PBEsol": 0.9, "RPBE": 0.81}, "r²SCAN Vineyard prefactor from form 1, THz": 39.0}, {"hop": 5, "from form": 4, "to form": 2, "moves": ["Si goes 1.64 Å", "Ni goes 1.16 Å, from off the sites to Ni's site"], "saddle, eV": {"r²SCAN": 0.95, "PBEsol": 0.96, "RPBE": 0.8}, "r²SCAN Vineyard prefactor from form 1, THz": 11.0, "note": "To within 0.15 Å, its saddle is also that of hop 6, and they share its rate in the diffusion."}, {"hop": 6, "from form": 4, "to form": 1, "moves": ["Si goes 1.86 Å, from Si's site to Ni's site", "Si goes 1.56 Å along about ⟨221⟩, from off the sites to Si's site", "Ni goes 1.32 Å, from Ni's site to off the sites", "Ni goes 1.03 Å, from off the sites to Ni's site"], "saddle, eV": {"r²SCAN": 0.95, "PBEsol": 0.97, "RPBE": 0.8}, "r²SCAN Vineyard prefactor from form 1, THz": 11.0, "note": "To within 0.15 Å, its saddle is also that of hop 5, and they share its rate in the diffusion."}, {"hop": 7, "from form": 3, "to form": 1, "moves": ["Si goes 2.0 Å along about ⟨001⟩, from Ni's site to Ni's site", "Ni goes 1.54 Å along about ⟨102⟩, from Ni's site to off the sites", "Ni goes 1.52 Å along about ⟨20-1⟩, from off the sites to Ni's site"], "saddle, eV": {"r²SCAN": 0.97, "PBEsol": 0.94, "RPBE": 0.84}, "r²SCAN Vineyard prefactor from form 1, THz": 42.0}, {"hop": 8, "from form": 4, "to form": 1, "moves": ["Si goes 2.36 Å, from Si's site to Ni's site", "Si goes 1.67 Å, from off the sites to Si's site", "Ni goes 1.48 Å along about ⟨10-2⟩, from Ni's site to off the sites", "Ni goes 1.06 Å, from off the sites to Ni's site"], "saddle, eV": {"r²SCAN": 0.98, "PBEsol": 0.95, "RPBE": 0.79}, "r²SCAN Vineyard prefactor from form 1, THz": 6.7}], "directions": {"along a": {"the hops in one period of r²SCAN's route, each in some orientation and sense": [6, 1, 6, 1], "limiting hop": {"r²SCAN": 6, "PBEsol": 8, "RPBE": 6}, "migration barrier, eV": {"r²SCAN": 0.95, "PBEsol": 0.95, "RPBE": 0.8, "spread": "0.15 eV, or 16% of their mean size"}, "each method's limiting saddle over the plain Si interstitial, eV": {"r²SCAN": 0.4, "PBEsol": 0.36, "RPBE": 0.37}, "activation energy, with its formation, eV": {"r²SCAN": 5.22, "PBEsol": 5.14, "RPBE": 4.63, "spread": "0.59 eV, or 12% of their mean size"}, "r²SCAN migration volume": 2.0, "rates": {"r²SCAN unstable mode, i THz": 1.9, "r²SCAN Vineyard prefactor from form 1, in the fixed cell, THz": 11.0, "prefactor with thermal expansion, as used, THz": 36.0, "prefactor in a method with another limiting hop or lowest form, from r²SCAN's vibrations of those, with thermal expansion, as used, THz": {"PBEsol": 30.0}, "log10 of the passages over one such saddle each way, per second, over the number of defects in the lowest form": {"100 °C": {"r²SCAN": 0.8, "PBEsol": 0.7, "RPBE": 2.8, "spread": 2.1}, "300 °C": {"r²SCAN": 5.2, "PBEsol": 5.2, "RPBE": 6.5, "spread": 1.3}, "400 °C": {"r²SCAN": 6.5, "PBEsol": 6.4, "RPBE": 7.6, "spread": 1.2}}}, "log10 of the defect's own diffusion coefficient at 300 °C, in cm²/s": {"r²SCAN": -9.6, "PBEsol": -9.7, "RPBE": -8.3}, "limiting saddle, in r²SCAN": {"moving atoms": [{"element": "Si", "off the straight line": 0.38, "neighbours": {"Ni": "1 at 2.07, 2 at 2.17, 1 at 2.42, 1 at 2.50, 1 at 2.58", "Si": "1 at 2.19, 1 at 2.39"}}, {"element": "Si", "off the straight line": 0.45, "neighbours": {"Ni": "2 at 2.12, 1 at 2.26, 1 at 2.30, 1 at 2.34, 1 at 2.40", "Si": "1 at 2.19, 1 at 2.51, 1 at 2.55"}}, {"element": "Ni", "off the straight line": 0.19, "neighbours": {"Si": "1 at 2.18, 1 at 2.21, 1 at 2.29, 2 at 2.51", "Ni": "1 at 2.40, 1 at 2.57, 1 at 2.58, 1 at 2.62, 2 at 2.65"}}, {"element": "Ni", "off the straight line": 0.08, "neighbours": {"Si": "1 at 2.12, 1 at 2.18, 1 at 2.30, 1 at 2.46", "Ni": "1 at 2.39, 1 at 2.48, 1 at 2.55, 1 at 2.57, 1 at 2.64, 1 at 2.69"}}], "structure": {"elements, in order": "Si49Ni96", "positions": [[10.9138, 2.7853, -0.7829], [11.249, 0.8793, -4.2107], [13.3679, 2.7629, -2.714], [9.0867, 0.9175, 0.7603], [15.8216, 2.7826, -0.8446], [6.4536, 0.9218, 2.6902], [18.31, 2.777, -2.7193], [8.9586, 4.6459, 0.7726], [5.9671, 6.4586, -7.8066], [16.2928, 4.665, -4.292], [8.3851, 6.4621, -9.7293], [8.836, 8.3162, -6.1987], [15.7926, 10.161, -7.8209], [6.4546, 8.3252, -4.3048], [8.4331, 10.1967, -2.711], [13.7913, 0.9347, 0.7982], [10.8279, 2.8761, -7.9368], [11.3438, 0.9176, 2.7205], [3.464, 2.7679, -2.6073], [13.5035, 4.671, -6.1787], [10.8984, 6.5089, -0.7968], [11.2817, 4.6455, -4.2703], [13.3762, 6.4835, -2.6714], [13.7449, 4.6231, 0.8362], [10.8718, 6.4887, -7.8071], [11.3185, 4.6463, 2.7076], [3.5517, 6.4579, -2.661], [13.7849, 8.2962, -6.1875], [10.9149, 10.2336, -0.7532], [11.3003, 8.3378, -4.2956], [13.328, 10.1773, -2.7357], [3.9436, 8.268, -6.1499], [10.9109, 10.1549, -7.8046], [1.2714, 8.2601, -4.2981], [13.502, 10.1422, -9.642], [8.6369, 0.9255, -6.1477], [6.1274, 2.8002, -0.8051], [6.2864, 0.9392, -4.3123], [8.4742, 2.8086, -2.741], [8.8062, 4.6674, -6.2189], [6.0288, 6.458, -0.8021], [6.3456, 4.6241, -4.3078], [8.4211, 6.5037, -2.6953], [8.8353, 8.3563, 0.7997], [6.0552, 10.1526, -7.8372], [16.2002, 8.3182, -4.3134], [8.3703, 10.1811, -9.7324], [4.8637, 1.2619, 0.72], [2.8228, 0.4808, 0.9251], [14.5752, 0.932, -1.5076], [9.9331, 2.9326, -5.3661], [12.1619, 0.8712, -2.0755], [12.4764, 2.7702, -4.9073], [13.9328, 0.8959, -4.0541], [10.7528, 2.7767, -3.0405], [0.9486, 1.1931, 0.419], [13.1825, 2.7758, -0.4216], [9.5632, 0.9293, 5.4499], [5.172, 3.2358, 1.4205], [17.0209, 0.9589, -2.0631], [7.6328, 2.7701, 2.0125], [9.034, 0.9381, 3.0393], [15.6188, 2.7661, -3.1552], [6.9088, 0.8629, 0.3258], [8.2448, 2.776, -7.409], [9.5988, 4.6748, -8.4917], [14.9969, 6.3899, -5.6081], [17.0345, 4.5969, -2.064], [17.473, 6.5121, -4.9801], [9.0025, 4.6269, 3.0601], [15.647, 6.4811, -3.0938], [6.7645, 4.6854, 0.3905], [8.2261, 6.5011, -7.4361], [9.6757, 8.3886, -1.4271], [5.1479, 10.1796, -5.595], [7.2046, 8.338, -2.0327], [7.6641, 10.1595, -4.9831], [9.0244, 8.3325, -3.9043], [5.8522, 10.178, -3.121], [6.5533, 8.3174, -6.5903], [18.0603, 10.1889, -7.4262], [4.7863, 0.8987, -1.5093], [10.1301, 2.8056, 1.4625], [2.2338, 0.8978, -1.9069], [12.5602, 2.7909, 2.0603], [13.8874, 0.951, 3.1093], [10.7484, 2.7755, 3.8706], [11.5118, 0.9227, 0.405], [3.2448, 2.6254, -0.2787], [14.5857, 4.6245, -1.4343], [10.0668, 6.5117, -5.5443], [12.1427, 4.6412, -2.0438], [12.5229, 6.4954, -4.9346], [13.9283, 4.6634, -3.8895], [10.7014, 6.4985, -3.0721], [11.3258, 4.6195, -6.5883], [13.1701, 6.4705, -0.3861], [4.7254, 4.5855, -1.3075], [10.0943, 6.503, 1.4576], [2.2564, 4.6302, -2.0163], [2.6968, 6.5044, -4.8871], [4.0784, 4.6142, -3.8613], [10.6625, 6.4483, -10.074], [11.4917, 4.651, 0.4135], [13.1191, 6.4908, -7.4294], [4.759, 8.2708, -8.4752], [10.1299, 10.1216, -5.5389], [12.1339, 8.3094, -2.047], [12.5508, 10.1694, -4.9587], [13.943, 8.3152, -3.9112], [10.7346, 10.1864, -3.0602], [11.5138, 8.319, -6.602], [3.4061, 10.0235, -7.4803], [14.6005, 8.2891, -8.4136], [10.0649, 10.1794, -12.5335], [12.1448, 8.3242, -9.1276], [2.7014, 9.8968, -4.7028], [4.2497, 8.2547, -3.8722], [10.6222, 10.1286, -10.0516], [11.5122, 8.3493, 0.4311], [13.1888, 10.1629, -7.4048], [9.7035, 0.9267, -1.5146], [14.9887, 2.7959, 1.4517], [7.2161, 0.9731, -2.1352], [7.5361, 2.7698, -4.9199], [8.9992, 0.9326, -3.9318], [5.7157, 2.7938, -3.0608], [16.3076, 0.9315, 0.3908], [8.3884, 2.7887, -0.4427], [9.6942, 4.6508, -1.4896], [5.1589, 6.4211, -5.545], [7.2012, 4.6268, -2.0769], [7.6069, 6.4775, -4.9735], [8.9835, 4.6893, -3.9149], [5.8245, 6.4629, -3.0716], [6.5571, 4.6111, -6.5996], [8.3208, 6.514, -0.4221], [9.6666, 8.2966, -8.487], [14.9819, 10.1616, -5.5449], [7.1856, 8.3224, -9.0667], [17.4177, 10.1891, -4.9606], [8.9236, 8.3337, -10.9319], [5.7556, 10.1685, -10.0963], [16.4103, 8.3167, -6.5835], [8.3704, 10.134, -7.4522]]}}}, "along b": {"the hops in one period of r²SCAN's route, each in some orientation and sense": [2, 2, 1, 1], "limiting hop": {"r²SCAN": 2, "PBEsol": 2, "RPBE": 2}, "migration barrier, eV": {"r²SCAN": 0.85, "PBEsol": 0.87, "RPBE": 0.69, "spread": "0.18 eV, or 23% of their mean size"}, "each method's limiting saddle over the plain Si interstitial, eV": {"r²SCAN": 0.3, "PBEsol": 0.28, "RPBE": 0.26}, "activation energy, with its formation, eV": {"r²SCAN": 5.12, "PBEsol": 5.07, "RPBE": 4.53, "spread": "0.60 eV, or 12% of their mean size"}, "r²SCAN migration volume": 2.5, "rates": {"r²SCAN unstable mode, i THz": 2.1, "r²SCAN Vineyard prefactor from form 1, in the fixed cell, THz": 3.3, "prefactor with thermal expansion, as used, THz": 14.0, "log10 of the passages over one such saddle each way, per second, over the number of defects in the lowest form": {"100 °C": {"r²SCAN": 1.7, "PBEsol": 1.4, "RPBE": 3.8, "spread": 2.4}, "300 °C": {"r²SCAN": 5.7, "PBEsol": 5.5, "RPBE": 7.1, "spread": 1.6}, "400 °C": {"r²SCAN": 6.8, "PBEsol": 6.6, "RPBE": 8.0, "spread": 1.4}}}, "log10 of the defect's own diffusion coefficient at 300 °C, in cm²/s": {"r²SCAN": -8.9, "PBEsol": -9.0, "RPBE": -7.6}, "limiting saddle, in r²SCAN": {"moving atoms": [{"element": "Si", "off the straight line": 0.16, "neighbours": {"Ni": "1 at 2.10, 2 at 2.16, 1 at 2.31, 1 at 2.36, 1 at 2.47", "Si": "1 at 2.22, 1 at 2.31"}}, {"element": "Si", "off the straight line": 0.05, "neighbours": {"Ni": "1 at 2.12, 1 at 2.19, 1 at 2.21, 1 at 2.26, 1 at 2.30, 1 at 2.39", "Si": "1 at 2.22, 1 at 2.51, 1 at 2.60"}}, {"element": "Ni", "off the straight line": 0.06, "neighbours": {"Si": "1 at 2.10, 1 at 2.13, 1 at 2.30, 1 at 2.32", "Ni": "1 at 2.30, 1 at 2.55, 1 at 2.60, 1 at 2.65, 1 at 2.69"}}], "structure": {"elements, in order": "Si49Ni96", "positions": [[10.9045, 2.7652, -0.7963], [11.3098, 0.9127, -4.2852], [13.3371, 2.7773, -2.673], [8.9761, 0.9031, 0.7648], [15.7951, 2.7679, -0.7993], [7.0967, 0.8187, 3.181], [18.3227, 2.7221, -2.7036], [9.0263, 4.6272, 0.772], [5.9508, 6.4714, -7.8304], [16.2729, 4.6481, -4.3359], [8.3895, 6.4459, -9.7282], [8.8349, 8.3113, -6.2094], [15.7988, 10.1562, -7.7955], [6.3283, 8.3552, -4.3231], [8.5062, 10.1768, -2.6825], [13.7719, 0.9224, 0.8322], [10.7715, 2.7795, -7.8135], [11.5199, 0.9286, 2.7558], [3.4822, 2.7937, -2.6609], [13.3814, 4.7532, -6.1954], [10.9051, 6.4683, -0.7996], [11.3368, 4.6339, -4.2915], [13.3946, 6.472, -2.6726], [13.7733, 4.6351, 0.8257], [10.8083, 6.4943, -7.8082], [11.2727, 4.6352, 2.7157], [3.5228, 6.4712, -2.686], [13.7924, 8.2827, -6.1937], [10.8319, 10.1348, -0.7742], [11.2773, 8.3275, -4.2953], [13.3585, 10.1611, -2.7097], [3.9125, 8.3357, -6.1977], [10.8991, 10.162, -7.8038], [1.4125, 8.292, -4.2921], [13.3474, 10.1149, -9.6479], [8.759, 0.9187, -6.2239], [6.1118, 2.8097, -0.846], [6.3398, 0.9308, -4.2627], [8.4879, 2.7794, -2.7367], [8.7919, 4.6438, -6.2022], [6.0735, 6.4751, -0.8523], [6.3453, 4.6328, -4.3284], [8.428, 6.4805, -2.7295], [8.83, 8.3143, 0.8182], [6.0434, 10.1585, -7.855], [16.2277, 8.3094, -4.326], [8.4304, 10.1707, -9.7343], [5.4312, 1.4795, 1.868], [3.539, 0.8674, 0.6856], [14.562, 0.9232, -1.4383], [10.0029, 2.777, -5.5021], [12.1027, 0.9005, -1.9874], [12.5564, 2.7841, -4.9858], [13.6674, 0.8489, -3.8699], [10.7684, 2.7747, -3.0899], [1.3755, 0.9266, 0.4312], [13.177, 2.7728, -0.3885], [9.6321, 0.9021, 5.546], [5.1526, 3.4331, 1.1444], [17.0736, 0.9145, -1.7142], [7.5627, 2.7228, 1.9803], [9.2833, 0.9168, 3.0417], [15.609, 2.6799, -3.1894], [6.7727, 0.8875, 0.2749], [8.2252, 2.8017, -7.4066], [9.5917, 4.6426, -8.5021], [15.0091, 6.3415, -5.6704], [17.0158, 4.5565, -2.099], [17.4921, 6.5073, -4.9762], [8.9646, 4.5817, 3.0634], [15.6528, 6.4685, -3.1182], [6.8729, 4.7238, 0.3365], [8.2178, 6.4798, -7.4343], [9.6693, 8.3093, -1.4689], [5.1188, 10.2957, -5.6824], [7.1941, 8.351, -2.0914], [7.6441, 10.1118, -4.9958], [9.0294, 8.3212, -3.9167], [5.7573, 10.228, -3.1231], [6.5476, 8.3294, -6.5962], [18.0943, 10.124, -7.405], [4.7443, 0.9293, -1.3692], [10.129, 2.77, 1.4776], [2.2727, 0.9258, -1.9485], [12.575, 2.8316, 2.0779], [13.9326, 0.9383, 3.1359], [10.768, 2.7795, 3.9334], [11.4886, 0.9164, 0.4469], [3.1712, 2.809, -0.4255], [14.5882, 4.6061, -1.4542], [10.0485, 6.4996, -5.5302], [12.1379, 4.6406, -2.0406], [12.5351, 6.53, -4.9222], [13.9315, 4.6427, -3.9051], [10.7113, 6.4692, -3.0799], [11.2434, 4.6226, -6.6062], [13.1798, 6.4765, -0.3954], [4.7346, 4.6497, -1.3098], [10.1035, 6.4955, 1.4737], [2.2378, 4.6539, -2.0224], [2.6889, 6.4556, -4.9159], [4.1051, 4.6338, -3.8678], [10.6678, 6.4578, -10.0833], [11.4953, 4.6251, 0.4194], [13.0629, 6.5352, -7.4594], [4.7335, 8.3199, -8.4501], [10.1221, 10.1269, -5.5476], [12.1319, 8.2895, -2.0573], [12.5748, 10.1266, -4.9409], [13.9833, 8.3025, -3.9101], [10.7901, 10.1715, -3.065], [11.4857, 8.3215, -6.5855], [3.2344, 10.0953, -7.4797], [14.5923, 8.3051, -8.4531], [10.0256, 10.1406, -12.5346], [12.1009, 8.3022, -9.0671], [2.633, 10.094, -4.9912], [4.0839, 8.3282, -3.9157], [10.7146, 10.155, -10.0915], [11.4815, 8.3031, 0.4269], [13.1826, 10.1517, -7.3858], [9.6709, 0.9145, -1.4978], [14.9911, 2.7976, 1.4736], [7.2117, 0.9456, -2.1293], [7.5704, 2.7817, -4.9286], [9.0346, 0.9203, -3.9526], [5.7311, 2.7895, -3.0728], [16.3228, 0.9221, 0.5205], [8.3718, 2.7766, -0.438], [9.6882, 4.6194, -1.5056], [5.1378, 6.485, -5.5605], [7.2069, 4.6139, -2.1329], [7.5871, 6.4881, -4.9559], [9.0456, 4.6376, -3.9475], [5.7803, 6.4866, -3.0979], [6.5297, 4.6308, -6.6107], [8.3577, 6.5019, -0.4437], [9.6485, 8.3218, -8.4786], [14.9932, 10.1385, -5.5337], [7.1863, 8.3137, -9.0773], [17.4422, 10.1704, -4.9465], [9.0069, 8.3157, -10.9218], [5.7635, 10.1579, -10.0959], [16.4109, 8.2979, -6.6026], [8.3241, 10.1363, -7.4499]]}}}, "along c": {"the hops in one period of r²SCAN's route, each in some orientation and sense": [7, 1, 5, 4, 7, 1, 5, 4], "limiting hop": {"r²SCAN": 7, "PBEsol": 8, "RPBE": 8}, "migration barrier, eV": {"r²SCAN": 0.97, "PBEsol": 0.95, "RPBE": 0.79, "spread": "0.18 eV, or 20% of their mean size"}, "each method's limiting saddle over the plain Si interstitial, eV": {"r²SCAN": 0.43, "PBEsol": 0.36, "RPBE": 0.36}, "activation energy, with its formation, eV": {"r²SCAN": 5.25, "PBEsol": 5.14, "RPBE": 4.63, "spread": "0.62 eV, or 12% of their mean size"}, "r²SCAN migration volume": 1.1, "rates": {"r²SCAN unstable mode, i THz": 2.0, "r²SCAN Vineyard prefactor from form 1, in the fixed cell, THz": 42.0, "modes too soft to be harmonic, which count as 1.0 THz, with a slightly unstable one negative": [1.0], "prefactor with thermal expansion, as used, THz": 79.0, "prefactor in a method with another limiting hop or lowest form, from r²SCAN's vibrations of those, with thermal expansion, as used, THz": {"PBEsol": 30.0, "RPBE": 30.0}, "log10 of the passages over one such saddle each way, per second, over the number of defects in the lowest form": {"100 °C": {"r²SCAN": 0.7, "PBEsol": 0.7, "RPBE": 2.8, "spread": 2.1}, "300 °C": {"r²SCAN": 5.3, "PBEsol": 5.2, "RPBE": 6.5, "spread": 1.3}, "400 °C": {"r²SCAN": 6.6, "PBEsol": 6.4, "RPBE": 7.5, "spread": 1.1}}}, "log10 of the defect's own diffusion coefficient at 300 °C, in cm²/s": {"r²SCAN": -9.5, "PBEsol": -9.3, "RPBE": -8.0}, "limiting saddle, in r²SCAN": {"moving atoms": [{"element": "Si", "off the straight line": 0.32, "neighbours": {"Ni": "1 at 2.05, 2 at 2.21, 1 at 2.25, 2 at 2.60", "Si": "1 at 2.21, 2 at 2.51"}, "Bader charge": 0.44, "Bader volume": 10.0}, {"element": "Ni", "off the straight line": 0.01, "neighbours": {"Si": "1 at 2.25, 2 at 2.31, 1 at 2.39, 2 at 2.64", "Ni": "2 at 2.53, 3 at 2.57, 2 at 2.74"}, "Bader charge": -0.34, "Bader volume": 10.8}, {"element": "Ni", "off the straight line": 0.61, "neighbours": {"Si": "1 at 2.05, 1 at 2.11, 1 at 2.32, 2 at 2.38", "Ni": "2 at 2.29, 1 at 2.38, 1 at 2.65"}, "Bader charge": -1.02, "Bader volume": 11.7}], "structure": {"elements, in order": "Si49Ni96", "positions": [[4.0165, 0.9245, 0.773], [10.9009, 2.7642, -0.8177], [10.7178, 0.9254, -4.518], [13.2999, 2.7647, -2.7582], [8.872, 0.9244, 0.8174], [15.8028, 2.7898, -0.7257], [7.0081, 0.9247, 2.6919], [18.3463, 2.7868, -2.6724], [8.8455, 4.6263, 0.8109], [5.9547, 6.4666, -7.7809], [16.2286, 4.6584, -4.2756], [8.4295, 6.4787, -9.6884], [8.8454, 8.3152, -6.198], [15.8035, 10.1516, -7.7345], [6.3659, 8.2832, -4.2755], [8.483, 10.1549, -2.6725], [13.7109, 0.9243, 0.8334], [10.9872, 2.7878, -7.8054], [11.408, 0.9244, 2.7292], [3.4835, 2.7873, -2.6949], [13.7945, 4.6367, -6.1915], [10.8983, 6.4465, -0.8115], [11.1957, 4.6544, -4.3132], [13.3662, 6.4575, -2.6849], [13.7608, 4.618, 0.8139], [10.8984, 6.4948, -7.8201], [11.3131, 4.633, 2.6991], [3.5033, 6.4841, -2.6849], [13.7606, 8.3235, -6.1947], [10.9862, 10.1539, -0.7964], [11.3127, 8.3086, -4.3097], [13.3468, 10.1542, -2.6949], [3.9311, 8.3048, -6.1917], [10.9007, 10.1774, -7.8267], [1.3317, 8.287, -4.3131], [13.3002, 10.1764, -9.7666], [8.7629, 0.9246, -6.2036], [5.9366, 2.7827, -0.7539], [6.3245, 0.9244, -4.2648], [8.3861, 2.7968, -2.6463], [8.7834, 4.6502, -6.2005], [5.9549, 6.4751, -0.7721], [6.3586, 4.6289, -4.2705], [8.4294, 6.4628, -2.6797], [8.7843, 8.2915, 0.8081], [5.9366, 10.1589, -7.7626], [16.2221, 8.3126, -4.2704], [8.3866, 10.1447, -9.655], [14.7719, 0.9245, -3.6284], [14.6086, 0.9241, -1.3865], [10.032, 2.8219, -5.6607], [12.0908, 0.9246, -1.9116], [12.4723, 3.0153, -5.0584], [10.6762, 2.7242, -3.1321], [1.7303, 0.9244, 0.4577], [13.1829, 2.7788, -0.4306], [9.7132, 0.9248, 5.6592], [5.1613, 2.7579, 1.559], [17.112, 0.9244, -1.9614], [7.6818, 2.9147, 2.0697], [9.1722, 0.9244, 3.1562], [15.7554, 2.8082, -3.0165], [6.532, 0.9244, 0.4614], [8.2038, 2.7853, -7.4269], [9.6743, 4.6158, -8.4186], [14.999, 6.4801, -5.5263], [17.0814, 4.6475, -2.0103], [17.473, 6.4699, -4.9334], [9.0642, 4.6497, 3.1212], [15.6417, 6.475, -3.052], [6.5429, 4.6373, 0.4427], [8.2348, 6.4816, -7.4167], [9.6743, 8.3254, -1.4105], [5.1609, 10.184, -5.4495], [7.2183, 8.2942, -2.0101], [7.6815, 10.0274, -4.9393], [9.0637, 8.2919, -3.8877], [5.8924, 10.1333, -3.0164], [6.5427, 8.3044, -6.5659], [18.0679, 10.1564, -7.4268], [4.7286, 0.9243, -1.4675], [10.1062, 2.7805, 1.4531], [2.2812, 0.9244, -2.0122], [12.5487, 2.7982, 2.0502], [13.9176, 0.9244, 3.1108], [10.7546, 2.7846, 3.9356], [11.4547, 0.9244, 0.443], [3.3902, 2.7809, -0.398], [14.589, 4.6276, -1.4352], [10.0691, 6.4783, -5.5604], [12.1007, 4.616, -2.0834], [12.5365, 6.4561, -4.928], [13.9885, 4.6241, -3.8912], [10.6899, 6.4747, -3.0791], [11.4989, 4.6815, -6.6104], [13.1759, 6.4564, -0.4015], [4.7248, 4.6416, -1.4382], [10.0691, 6.4631, 1.4486], [2.2695, 4.6389, -2.0546], [2.6732, 6.4859, -4.9279], [4.0856, 4.6342, -3.9074], [10.6898, 6.4667, -10.0877], [11.4903, 4.6179, 0.4097], [13.176, 6.4851, -7.4103], [4.7247, 8.3001, -8.4469], [10.1062, 10.161, -5.5557], [12.1327, 8.3026, -2.0547], [12.5488, 10.1432, -4.9584], [13.9491, 8.3073, -3.9074], [10.7545, 10.1569, -3.0731], [11.4902, 8.3237, -6.5991], [3.3894, 10.1607, -7.4069], [14.5891, 8.314, -8.4436], [10.032, 10.1203, -12.6685], [12.1007, 8.3254, -9.0923], [2.6092, 9.9245, -5.059], [4.126, 8.3172, -3.8911], [10.677, 10.2182, -10.1413], [11.498, 8.26, 0.3981], [13.1825, 10.1626, -7.4392], [9.6086, 0.9245, -1.453], [14.9735, 2.763, 1.4835], [7.1328, 0.9243, -1.9708], [7.5587, 2.8041, -4.9687], [8.6946, 0.9243, -3.8498], [5.7625, 2.7813, -3.0555], [16.3836, 0.9244, 0.4717], [8.2232, 2.7673, -0.3799], [9.6494, 4.6001, -1.4412], [5.1357, 6.4614, -5.5262], [7.1737, 4.6303, -2.0183], [7.6097, 6.4714, -4.9334], [8.9662, 4.6122, -3.903], [5.7788, 6.4665, -3.052], [6.5218, 4.6345, -6.5567], [8.2351, 6.46, -0.4078], [9.6495, 8.3413, -8.4501], [14.9736, 10.1784, -5.5255], [7.1736, 8.3113, -9.027], [17.4218, 10.1375, -4.9688], [8.9658, 8.3294, -10.9117], [5.7624, 10.1602, -10.0643], [16.3858, 8.307, -6.5565], [8.2234, 10.1742, -7.3887], [12.7982, 0.9228, -4.1882]]}}}}, "for reference, copper's vacancy, calculated alike": {"migration barrier, eV": {"r²SCAN": 0.81, "PBEsol": 0.82, "RPBE": 0.69}, "activation energy, with its formation, eV": {"r²SCAN": 1.96, "PBEsol": 2.07, "RPBE": 1.68}}, "run_times": ["r²SCAN relaxation of the crystal, and its stresses in each functional, in our DFT code (12 atoms): 153 s on 16 vCPUs (AMD EPYC).", "r²SCAN relaxation in our DFT code, 6 runs (144 to 145 atoms): 8 to 16 s each on one H200.", "r²SCAN single point, with a search for lower electronic states, in our DFT code (144 atoms): 531 s on 16 vCPUs (AMD EPYC).", "PBEsol single point, with a search for lower electronic states, in our DFT code, 13 runs (144 to 145 atoms): 17 to 26 s each on one H200.", "RPBE single point, with a search for lower electronic states, in our DFT code, 13 runs (144 to 145 atoms): 18 to 28 s each on one H200.", "r²SCAN vibrations in our DFT code, 9 runs (144 to 145 atoms): 29 to 1,574 s each on one H200.", "search for forms and paths on a learned potential (145 atoms): 3,527 s on 16 vCPUs (Intel Xeon).", "r²SCAN single points on proposed structures in our DFT code, 6 runs (145 atoms): 56 to 344 s each on 16 vCPUs (AMD EPYC).", "r²SCAN relaxation in our DFT code, 2 runs (145 atoms): 80 to 158 s each on 16 vCPUs (AMD EPYC, Intel Xeon).", "r²SCAN climbing-image elastic band in our DFT code, 11 runs (145 atoms): 29 to 55 s each on one H200.", "r²SCAN single point, with a search for lower electronic states, in our DFT code, 12 runs (145 atoms): 27 to 38 s each on one H200."]}